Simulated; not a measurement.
{"material": "perovskite CaZrO₃, stress-free", "wanted": "its energy against competing phases", "series": ["perovskite AZrO₃, stress-free: A changes", "perovskite CaMO₃, stress-free: M changes"], "method": "Plane-wave PAW DFT in VASP 6.6.1 (a patched build, r10 and r13), at 0 K and without spin, in a neutral periodic cell, Ca₄Zr₄O₁₂. It has a cutoff of 600 eV, mostly the GW potentials, a correction for Pulay stress, and 16 k-points, moved a quarter of a step off Γ. The learned potential PET-MAD searched for distortions from 34 shaken starts, and PBEsol relaxed its lowest minimum. Each functional relaxed the atoms and the lattice itself, and went on downhill wherever a vibration at Γ was unstable, alone or with a strain, whose stiffness was taken from the learned potential. So only distortions with this cell's period were tried. Each other phase has its own search and relaxations, in a cell and on a k-mesh of its own. The ilmenite-type, 4H hexagonal and defect-pyrochlore cells had no test of their vibrations in DFT. HSE06's energies are for the r²SCAN+rVV10 structures, as PBEsol's on a fine k-mesh plus the hybrid's change from it on a coarse one.", "definitions": "A formula unit is that of the undoped host, CaZrO₃, with its share of any added or missing atoms. Energies have no zero-point or thermal part, and no surfaces. A cell's framework is the bonds of the cations on Zr's sites, up to 1.3 times each one's mean length. The cell counts as its phase while it keeps most of the ideal framework's bonds, gains few others, and keeps roughly its shape, so it may be tilted, distorted, or rebuilt around a dopant. Coordinations are Hoppe's effective ones.", "known_errors": ["These energies have no check against measurements for such oxides.", "In four cases, finer k-meshes moved these energies by up to 1.5 meV per formula unit (6% of that difference), and HSE06's by up to 4 meV (1% of that one).", "The learned potential slightly favours polar forms. Of the first 135 cells that were searched again from another seed, two ended lower, by 1 and 4 meV per formula unit. "], "doubts": ["Some of these results are doubtful; see the notes after them."], "the ilmenite-type phase's energy over the perovskite one's, in meV per formula unit": {"r²SCAN+rVV10": 125.0, "PBEsol": 65.4, "LDA": 100.9, "HSE06": 37.6, "methods_agree_on_the_sign": "yes"}, "the 4H hexagonal phase's energy over the perovskite one's, in meV per formula unit": {"r²SCAN+rVV10": 599.3, "PBEsol": 498.1, "LDA": 576.4, "HSE06": 472.9, "methods_agree_on_the_sign": "yes"}, "the defect-pyrochlore phase's energy over the perovskite one's, in meV per formula unit": {"r²SCAN+rVV10": 1850.1, "PBEsol": 1705.3, "LDA": 1778.3, "HSE06": 1717.0, "methods_agree_on_the_sign": "yes"}, "each_phase_in_r²SCAN+rVV10": {"perovskite": {"space_group": "Pnma", "a_b_c_A": [4.003, 4.003, 3.995], "volume_per_formula_unit_A3": 63.97, "mean_bond_A_and_coordination": {"Ca": [2.438, 6.3], "Zr": [2.098, 6.0]}, "framework's_bonds": {"ideal": 24, "lost": 0, "new": 0}, "largest_shift_from_an_ideal_site_A": 0.65, "HSE06_gap_eV": 5.68}, "ilmenite-type": {"space_group": "R-3", "a_b_c_A": [5.57, 5.57, 15.113], "volume_per_formula_unit_A3": 67.67, "mean_bond_A_and_coordination": {"Ca": [2.357, 5.9], "Zr": [2.102, 5.8]}, "framework's_bonds": {"ideal": 12, "lost": 0, "new": 0}, "largest_shift_from_an_ideal_site_A": 0.07, "HSE06_gap_eV": 6.61}, "4H hexagonal": {"space_group": "P31c", "a_b_c_A": [5.657, 5.657, 10.103], "volume_per_formula_unit_A3": 69.99, "mean_bond_A_and_coordination": {"Ca": [2.367, 5.3], "Zr": [2.101, 5.8]}, "framework's_bonds": {"ideal": 24, "lost": 0, "new": 0}, "largest_shift_from_an_ideal_site_A": 1.27, "HSE06_gap_eV": 5.61}, "defect-pyrochlore": {"space_group": "Fd-3m", "a_b_c_A": [10.459, 10.459, 10.459], "volume_per_formula_unit_A3": 71.51, "mean_bond_A_and_coordination": {"Ca": [2.465, 6.0], "Zr": [2.095, 6.0]}, "framework's_bonds": {"ideal": 24, "lost": 0, "new": 0}, "largest_shift_from_an_ideal_site_A": 0.31, "HSE06_gap_eV": 1.63}}, "notes_on_the_results": {"doubts": ["From some starts the learned potential relaxed the defect-pyrochlore cell into another structure, which it put about 1381 meV per formula unit lower, so that cell is probably only metastable."]}, "run_times": ["a search with the learned potential PET-MAD, 4 runs (10 to 20 atoms): 26 to 137 s each on 16 vCPUs (AMD EPYC, Intel Xeon).", "PBEsol permittivity and Born charges by perturbation theory in Quantum ESPRESSO (20 atoms): 1,654 s on 16 vCPUs (AMD EPYC).", "PBEsol forces on displaced atoms in Quantum ESPRESSO, 3 runs (20 atoms): 268 to 425 s each on 16 vCPUs (AMD EPYC).", "a relaxation with the learned potential PET-MAD (20 atoms): 24 s on 8 vCPUs (AMD EPYC)."]}